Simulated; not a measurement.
{"material": "I-4 Ni₃P(100) on Pnnm RuAs₂(101)", "family": "metals on semiconductors and insulators", "design": {"substrate": "RuAs2", "film": "Ni3P", "fit": 1}, "method": "One abrupt interface between two stoichiometric slabs in vacuum, at 0 K, with the film strained to the substrate. Indices are on the axes of each space group's standard setting. Each crystal was relaxed beforehand in r²SCAN+rVV10 in VASP. The learned potential PET-MAD ranked its faces and endings, and with D3 chose the arrangement, and but for magnetic metals and some other magnets set the film's thinning and inner displacements and each slab's far face, which DFT holds as they are. r²SCAN+rVV10 in our DFT code (PAW, 480 eV, dipole correction) relaxed up to 6 Å on each side of the interface, and the same atoms of each slab alone, for up to three pairs of endings. The values are those of the pair with the highest work of separation less the cost of its two cuts, which is the potential's less what the bare slabs gain in DFT. Band edges are those of the unstrained bulk crystals in HSE06, plus any spin–orbit shift from r²SCAN in VASP, lined up by the atoms' potentials in each slab's middle, and followed to the interface along any field there.", "check_against_measurements": {"summary": "The barriers were compared with published measurements on 249 pairs, whatever face was measured and with a pair's two barriers related by its measured gap, and were 0.45 eV off for electrons and 0.53 for holes (root mean square), with the largest misses on wide gaps. Their differences between two substrates under one metal beat predicting none, though for electrons only narrowly without the gaps of over 5 eV, but those between two metals on one substrate didn't: they were 0.44 eV off against 0.38, though 70% of those measured at 0.2 eV or more had the right sign. The works were compared with those of 62 pairs, mostly from liquid drops on ceramics or glass and then raised by 28% (the median by which the solid metals' calculated surface energies exceed their liquids' measured surface tensions), and were 0.76 J/m² too high on average, most of all on nitrides, SiC and diamond, and their differences were worse than predicting none (1.04 against 0.54 J/m²). The dipole is unchecked. Where two metals' barriers were calculated to differ by 0.65 eV or more, the measured difference was typically a third of that, so a ranking of metals is the calculation's, and may not hold in real contacts. The 25 electron barriers that were calculated at 0.6 eV or less, with 1.5 eV or more for holes, were 0.5 eV too low on average. About a fifth of the library was added after this comparison: most of its magnets, ordered alloys and semimetals, every crystal of over 24 atoms, and those with Pr, Nd or a noble gas. Eleven electron barriers with those metals, seven of them Cr's, were then 0.77 eV off, or 0.43 without Cr on BN, which was 2.2 eV too low. Three more were stopped unfinished.", "properties": {"electron barrier": {"bar": "missed, with an error in a change of substrate of 0.63 eV, against a bar of 0.40 and 1.31 for predicting no change", "least_change_taken_as_resolved": "0.65 eV"}, "hole barrier": {"bar": "missed, with an error in a change of substrate of 0.80 eV, against a bar of 0.40 and 1.71 for predicting no change", "least_change_taken_as_resolved": "0.8 eV"}}, "failed": {"a barrier's change between two metals on one substrate": "an error of 0.44 eV, against a bar of 0.40 and 0.38 for predicting no change", "work of separation": "an error in a change of 1.04 J/m², against a bar of 0.45 and 0.54 for predicting no change"}}, "known_limit": "Against measurements of liquid metals on crystals with a gap, this method's works of separation did worse than predicting no change. They are those of ideal, clean faces, and can be many times the measured ones, above all on diamond, SiC and nitrides.", "warnings": ["Nothing tests how far the two crystals would react in time, or whether this interface could be grown. Other faces, endings or oxygen contents can give very different values."], "caution": "Some of these results are doubtful; see the notes after them.", "substrate": {"formula": "RuAs2", "space_group": "Pnnm", "lattice_lengths_A": [5.427, 6.193, 2.992], "face": "(101)", "cells_in_the_ending": 1, "outer_planes_before_relaxing": "As₂, Ru₂ at 0.4 Å, As₂ at 0.9 Å, As₂ at 2.6 Å", "on_the_relaxed_bare_face": "each element's outermost atom lies at a depth of 0.0 Å for As and 0.4 Å for Ru", "hse06_gap_eV": 1.0, "r2scan_rvv10_gap_without_spin_orbit_coupling_eV": 0.62, "spin_orbit_coupling_included": true, "bare_ionisation_energy_eV": 5.3, "bare_electron_affinity_eV": 4.31}, "film": {"formula": "Ni3P", "space_group": "I-4", "lattice_lengths_A": [8.844, 8.844, 4.317], "face": "(100)", "cells_in_the_ending": 1, "outer_planes_before_relaxing": "Ni, NiP at 0.4 Å, Ni at 0.7 Å, NiP at 1.3 Å (the cut goes through a plane of Ni₂, and leaves it partly filled, with Ni)", "on_the_relaxed_bare_face": "each element's outermost atom lies at a depth of 0.0 Å for Ni and 0.2 Å for P", "note": "The lattice lengths are the unstrained crystal's, and the bare levels the strained film's.", "bare_work_function_eV": 4.78}, "fit": "2 cells of Ni₃P(100) on 2 of RuAs₂(101), with [001] along [1-1-1], in 76.8 Å² and 204 atoms; the film is strained by +1.5% and −0.9% in the plane and −0.1% along its normal", "values": {"electron_barrier_eV": 0.26, "hole_barrier_eV": 0.74, "work_of_separation_J_per_m2": 2.94, "shortest_distance_across_A": 2.17, "interface_dipole_eV": 0.22}, "standard_errors": {}, "definitions": {"electron_barrier_eV": "The substrate's conduction edge less the Fermi level.", "hole_barrier_eV": "The Fermi level less the substrate's valence edge.", "work_of_separation_J_per_m2": "The energy to part the interface into two relaxed slabs, with the film still strained.", "shortest_distance_across_A": "The shortest distance between an atom of the substrate and one of the film.", "interface_dipole_eV": "How far joining raises the film's levels against the substrate's, from where a common vacuum level puts them."}, "search": ["the learned potential PET-MAD, with D3's dispersion, relaxed 96 placings of 3 pairs of endings, and has a work of separation of 3.11 J/m² for this one", "RuAs₂ ends, before relaxing and in one cell of its face, in As₂, Ru₂ at 0.4 Å, As₂ at 0.9 Å, As₂ at 2.6 Å", "Ni₃P ends, before relaxing and in one cell of its face, in Ni, NiP at 0.4 Å, Ni at 0.7 Å, NiP at 1.3 Å (the cut goes through a plane of Ni₂, and leaves it partly filled, with Ni)"], "other_endings": ["in the same DFT with Ni₃P ending in NiP, Ni at 0.4 Å, Ni₂ at 0.8 Å, Ni at 1.2 Å, which ranks 0.13 J/m² behind: electron barrier 0.44 eV, hole barrier 0.56 eV, dipole +0.10 eV and work of separation 2.72 J/m², with a bare work function of 4.84 eV for Ni₃P and P–Ru nearest across (its joined cell's furthest atom, of Ni, moved 0.31 Å; less sure, for a field in a slab and states deep in a bare slab's gap)", "in the same DFT with Ni₃P ending in Ni₂, NiP at 0.7 Å, NiP at 1.3 Å, Ni₂ at 1.9 Å (the cut goes through a plane of Ni₃, and leaves it partly filled, with Ni₂), which ranks 0.18 J/m² behind: electron barrier 0.27 eV, hole barrier 0.73 eV, dipole +0.17 eV and work of separation 2.76 J/m², with a bare work function of 4.74 eV for Ni₃P and Ni–As nearest across (its joined cell's furthest atom, of Ni, moved 0.43 Å; less sure, for a field in a slab and states deep in a bare slab's gap)"], "bonding": "shortest distance across 2.17 Å (Ni–As, the film's atom first); contacts within 1.17 times their covalent radii and 0.7 Å of both atoms' shortest: Ni–As 18.2 per nm² at 2.17–2.82 Å, P–Ru 5.2 per nm² at 2.33–2.91 Å, Ni–Ru 9.1 per nm² at 2.59–3.08 Å, P–As 1.3 per nm² at 2.64 Å", "structure": {"cell_A": [[6.193, 6.197, 0.0], [-6.193, 6.197, 0.0], [0.0, 0.0, 50.4]], "symbols": "As As Ru Ru As As As As Ru Ru As As As As Ru Ru As As As As Ru Ru As As As As Ru Ru As As As As Ru Ru As As As As Ru Ru As As As As Ru Ru As As As As Ru Ru As As As As Ru Ru As As As As Ru Ru As As As As Ru Ru As As As As Ru Ru As As As As Ru Ru As As As As Ru Ru As As As As Ru Ru As As As As Ru Ru As As As As Ru Ru As As Ni Ni P Ni Ni P Ni Ni Ni Ni P Ni Ni P Ni Ni Ni Ni P Ni Ni P Ni Ni Ni Ni P Ni Ni P Ni Ni Ni Ni P Ni Ni P Ni Ni Ni Ni P Ni Ni P Ni Ni Ni Ni P Ni Ni P Ni Ni Ni Ni P Ni Ni P Ni Ni Ni Ni P Ni Ni P Ni Ni Ni Ni P Ni Ni P Ni Ni Ni Ni P Ni Ni P Ni Ni Ni Ni P Ni Ni P Ni Ni", "substrate_atoms": 108, "positions_from_the_learned_potential_A": [[2.25, 4.58, 7.47], [0.85, 1.48, 7.47], [0.07, 5.45, 7.94], [-3.16, 8.54, 7.94], [3.94, 6.29, 8.05], [-0.84, 9.39, 8.05], [2.27, 3.12, 10.04], [-5.36, 6.22, 10.03], [-0.01, 3.92, 10.46], [-3.08, 7.02, 10.46], [3.94, 4.77, 10.87], [-0.84, 7.86, 10.87], [-3.92, 7.85, 12.61], [0.83, 4.76, 12.61], [0.0, 2.47, 13.06], [3.1, 5.57, 13.06], [-2.27, 9.48, 13.51], [-0.83, 6.38, 13.51], [-3.92, 6.41, 15.23], [0.83, 3.31, 15.23], [0.0, 1.02, 15.68], [3.1, 4.12, 15.68], [-2.27, 8.03, 16.13], [-0.83, 11.13, 16.13], [2.27, 4.97, 17.85], [0.83, 1.87, 17.85], [-0.0, 5.78, 18.3], [-3.1, 8.88, 18.3], [-2.27, 6.59, 18.75], [-0.83, 9.69, 18.75], [2.27, 3.52, 20.47], [-5.37, 6.62, 20.47], [0.0, 4.33, 20.92], [-3.1, 7.43, 20.92], [3.92, 5.14, 21.37], [-0.83, 8.24, 21.37], [-3.92, 8.28, 23.09], [0.83, 5.18, 23.09], [-0.0, 2.89, 23.54], [3.1, 5.99, 23.54], [-2.27, 9.9, 23.99], [-0.83, 6.8, 23.99], [-3.9, 6.84, 25.71], [0.83, 3.75, 25.68], [0.01, 1.44, 26.15], [3.09, 4.54, 26.17], [-2.26, 8.49, 26.66], [-0.81, 11.54, 26.62], [2.21, 5.31, 28.4], [0.96, 2.17, 28.27], [-0.01, 12.38, 28.82], [-3.06, 9.26, 28.89], [-2.34, 6.94, 29.21], [-0.73, 10.06, 29.22], [-3.95, 4.58, 7.47], [0.85, 7.68, 7.47], [0.07, 11.64, 7.94], [3.03, 8.54, 7.94], [-2.25, 6.29, 8.05], [-0.84, 3.19, 8.05], [2.27, 9.32, 10.04], [0.83, 6.22, 10.03], [-0.01, 10.12, 10.46], [3.11, 7.02, 10.46], [-2.25, 4.77, 10.87], [-0.84, 1.67, 10.87], [2.27, 7.85, 12.61], [0.83, 10.95, 12.61], [0.0, 8.66, 13.06], [-3.1, 5.57, 13.06], [-2.27, 3.28, 13.51], [5.37, 6.38, 13.51], [2.27, 6.41, 15.23], [0.83, 9.51, 15.23], [-0.0, 7.22, 15.68], [-3.1, 4.12, 15.68], [3.92, 8.03, 16.13], [-0.83, 4.93, 16.13], [-3.92, 4.97, 17.85], [0.83, 8.07, 17.85], [-0.0, 11.97, 18.3], [3.1, 8.88, 18.3], [3.92, 6.59, 18.75], [-0.83, 3.49, 18.75], [2.27, 9.72, 20.47], [0.83, 6.62, 20.47], [0.0, 10.53, 20.92], [3.1, 7.43, 20.92], [-2.27, 5.14, 21.37], [-0.83, 2.04, 21.37], [2.27, 8.28, 23.09], [0.83, 11.37, 23.09], [-0.0, 9.09, 23.54], [-3.1, 5.99, 23.54], [-2.27, 3.7, 23.99], [5.37, 6.8, 23.99], [2.26, 6.83, 25.69], [0.83, 9.93, 25.7], [0.0, 7.65, 26.16], [-3.11, 4.55, 26.14], [-2.27, 2.27, 26.52], [-0.84, 5.36, 26.56], [-3.96, 5.34, 28.32], [0.89, 8.43, 28.35], [-0.04, 6.21, 28.72], [-3.08, 3.11, 28.73], [3.91, 6.97, 28.92], [-0.69, 3.85, 29.21], [3.69, 6.92, 42.93], [1.35, 7.6, 42.6], [2.03, 5.42, 42.64], [-2.95, 8.53, 42.31], [3.98, 4.85, 41.83], [1.01, 9.64, 42.03], [3.18, 8.85, 41.54], [-0.65, 8.14, 41.27], [4.97, 6.94, 40.91], [2.34, 6.56, 40.65], [-2.29, 9.45, 40.42], [-0.3, 10.47, 40.25], [1.43, 8.83, 39.78], [0.37, 6.84, 39.64], [3.69, 5.21, 39.28], [3.97, 7.9, 39.0], [-1.02, 8.45, 38.83], [5.87, 6.04, 38.53], [0.41, 10.08, 38.14], [1.91, 6.94, 38.07], [-0.63, 6.39, 37.56], [2.54, 4.85, 37.5], [-1.52, 10.31, 37.1], [4.01, 6.52, 36.81], [0.31, 8.46, 36.61], [-2.35, 8.13, 36.3], [2.35, 7.91, 36.04], [1.27, 5.86, 35.9], [2.93, 4.12, 35.35], [4.99, 5.23, 35.2], [-0.97, 6.75, 34.94], [-0.66, 9.39, 34.63], [3.61, 6.92, 34.43], [1.2, 7.63, 34.15], [1.98, 5.43, 33.82], [-2.7, 8.44, 33.68], [4.04, 4.78, 33.19], [0.95, 9.53, 33.07], [3.12, 8.93, 32.87], [-0.68, 8.12, 32.25], [5.11, 6.76, 32.36], [2.41, 6.6, 32.05], [-2.34, 9.49, 31.53], [-0.23, 10.61, 31.44], [1.48, 8.87, 31.0], [0.56, 6.84, 30.91], [3.74, 5.22, 30.56], [4.01, 7.99, 30.83], [0.59, 3.82, 42.93], [-1.74, 4.5, 42.6], [-1.06, 2.32, 42.64], [0.15, 11.63, 42.31], [0.88, 1.75, 41.83], [-2.08, 6.54, 42.03], [0.08, 5.75, 41.54], [-3.75, 5.04, 41.27], [1.87, 3.84, 40.91], [-0.76, 3.46, 40.65], [-5.39, 6.35, 40.42], [-3.4, 7.37, 40.25], [-1.67, 5.74, 39.78], [-2.73, 3.74, 39.64], [0.6, 2.11, 39.28], [0.88, 4.8, 39.0], [-4.11, 5.35, 38.83], [2.78, 2.94, 38.53], [-2.69, 6.98, 38.14], [-1.19, 3.84, 38.07], [2.46, 9.49, 37.56], [-0.56, 1.75, 37.5], [-4.62, 7.21, 37.1], [0.91, 3.42, 36.81], [-2.79, 5.36, 36.61], [0.75, 11.23, 36.3], [-0.75, 4.81, 36.04], [-1.83, 2.76, 35.9], [-0.14, 1.06, 35.32], [1.9, 2.12, 35.18], [2.11, 9.86, 34.96], [-3.73, 6.29, 34.62], [0.48, 3.75, 34.45], [-1.89, 4.54, 34.14], [-1.1, 2.32, 33.73], [0.39, 11.52, 33.73], [0.98, 1.62, 33.11], [-2.11, 6.44, 33.07], [0.11, 5.74, 32.82], [-3.84, 5.15, 32.25], [1.91, 3.74, 32.38], [-0.76, 3.55, 31.98], [-5.39, 6.4, 31.25], [-3.28, 7.55, 31.34], [-1.53, 5.78, 31.05], [-2.75, 3.86, 30.91], [0.63, 2.2, 30.53], [1.11, 4.76, 30.51]], "relaxed_positions_A": [[2.25, 4.58, 7.47], [0.85, 1.48, 7.47], [0.07, 5.45, 7.94], [-3.16, 8.54, 7.94], [3.94, 6.29, 8.05], [-0.84, 9.39, 8.05], [2.27, 3.12, 10.04], [-5.36, 6.22, 10.03], [-0.01, 3.92, 10.46], [-3.08, 7.02, 10.46], [3.94, 4.77, 10.87], [-0.84, 7.86, 10.87], [-3.92, 7.85, 12.61], [0.83, 4.76, 12.61], [0.0, 2.47, 13.06], [3.1, 5.57, 13.06], [-2.27, 9.48, 13.51], [-0.83, 6.38, 13.51], [-3.92, 6.41, 15.23], [0.83, 3.31, 15.23], [0.0, 1.02, 15.68], [3.1, 4.12, 15.68], [-2.27, 8.03, 16.13], [-0.83, 11.13, 16.13], [2.27, 4.97, 17.85], [0.83, 1.87, 17.85], [0.0, 5.78, 18.3], [-3.1, 8.88, 18.3], [-2.27, 6.59, 18.75], [-0.83, 9.69, 18.75], [2.27, 3.52, 20.47], [-5.37, 6.62, 20.47], [0.0, 4.33, 20.92], [-3.1, 7.43, 20.92], [3.92, 5.14, 21.37], [-0.83, 8.24, 21.37], [-3.92, 8.28, 23.09], [0.83, 5.18, 23.09], [0.0, 2.89, 23.54], [3.1, 5.99, 23.54], [-2.27, 9.9, 23.99], [-0.83, 6.8, 23.99], [-3.91, 6.84, 25.71], [0.82, 3.75, 25.69], [0.01, 1.45, 26.15], [3.09, 4.54, 26.16], [-2.27, 8.48, 26.63], [-0.81, 11.55, 26.6], [2.2, 5.28, 28.41], [0.95, 2.16, 28.29], [-0.01, 12.36, 28.79], [-3.06, 9.23, 28.83], [-2.35, 6.95, 29.22], [-0.75, 10.07, 29.25], [-3.95, 4.58, 7.47], [0.85, 7.68, 7.47], [0.07, 11.64, 7.94], [3.03, 8.54, 7.94], [-2.25, 6.29, 8.05], [-0.84, 3.19, 8.05], [2.27, 9.32, 10.04], [0.83, 6.22, 10.03], [-0.01, 10.12, 10.46], [3.11, 7.02, 10.46], [-2.25, 4.77, 10.87], [-0.84, 1.67, 10.87], [2.27, 7.85, 12.61], [0.83, 10.95, 12.61], [0.0, 8.66, 13.06], [-3.1, 5.57, 13.06], [-2.27, 3.28, 13.51], [5.37, 6.38, 13.51], [2.27, 6.41, 15.23], [0.83, 9.51, 15.23], [0.0, 7.22, 15.68], [-3.1, 4.12, 15.68], [3.92, 8.03, 16.13], [-0.83, 4.93, 16.13], [-3.92, 4.97, 17.85], [0.83, 8.07, 17.85], [0.0, 11.97, 18.3], [3.1, 8.88, 18.3], [3.92, 6.59, 18.75], [-0.83, 3.49, 18.75], [2.27, 9.72, 20.47], [0.83, 6.62, 20.47], [0.0, 10.53, 20.92], [3.1, 7.43, 20.92], [-2.27, 5.14, 21.37], [-0.83, 2.04, 21.37], [2.27, 8.28, 23.09], [0.83, 11.37, 23.09], [0.0, 9.09, 23.54], [-3.1, 5.99, 23.54], [-2.27, 3.7, 23.99], [5.37, 6.8, 23.99], [2.26, 6.82, 25.7], [0.83, 9.93, 25.7], [0.01, 7.66, 26.16], [-3.11, 4.55, 26.15], [-2.27, 2.26, 26.53], [-0.84, 5.36, 26.57], [-3.97, 5.33, 28.33], [0.88, 8.43, 28.36], [-0.04, 6.24, 28.7], [-3.09, 3.12, 28.72], [3.89, 6.93, 28.92], [-0.69, 3.86, 29.23], [3.69, 6.92, 42.98], [1.36, 7.6, 42.64], [2.04, 5.42, 42.69], [-2.94, 8.53, 42.36], [3.98, 4.85, 41.87], [1.02, 9.64, 42.07], [3.18, 8.85, 41.58], [-0.65, 8.14, 41.31], [4.97, 6.94, 40.96], [2.34, 6.56, 40.7], [-2.29, 9.45, 40.46], [-0.3, 10.47, 40.3], [1.43, 8.83, 39.82], [0.37, 6.84, 39.69], [3.7, 5.21, 39.33], [3.98, 7.9, 39.04], [-1.01, 8.45, 38.87], [5.88, 6.04, 38.57], [0.41, 10.08, 38.18], [1.92, 6.94, 38.12], [-0.63, 6.39, 37.6], [2.54, 4.85, 37.55], [-1.52, 10.31, 37.14], [4.01, 6.52, 36.86], [0.31, 8.46, 36.65], [-2.35, 8.13, 36.35], [2.35, 7.91, 36.09], [1.27, 5.86, 35.95], [2.94, 4.13, 35.39], [5.01, 5.24, 35.24], [-0.97, 6.75, 34.99], [-0.65, 9.4, 34.65], [3.6, 6.93, 34.47], [1.2, 7.63, 34.19], [1.97, 5.42, 33.84], [-2.69, 8.44, 33.72], [4.03, 4.8, 33.24], [0.95, 9.52, 33.09], [3.11, 8.92, 32.87], [-0.67, 8.1, 32.27], [5.09, 6.77, 32.37], [2.42, 6.59, 32.08], [-2.31, 9.48, 31.63], [-0.22, 10.65, 31.45], [1.47, 8.89, 30.98], [0.58, 6.85, 30.92], [3.68, 5.14, 30.59], [4.02, 7.98, 30.81], [0.6, 3.82, 42.98], [-1.74, 4.5, 42.64], [-1.06, 2.32, 42.69], [0.15, 11.63, 42.36], [0.89, 1.75, 41.87], [-2.08, 6.54, 42.07], [0.08, 5.75, 41.58], [-3.75, 5.04, 41.31], [1.87, 3.84, 40.96], [-0.76, 3.46, 40.7], [-5.38, 6.35, 40.46], [-3.39, 7.37, 40.3], [-1.66, 5.74, 39.82], [-2.72, 3.74, 39.69], [0.6, 2.11, 39.33], [0.88, 4.8, 39.04], [-4.11, 5.35, 38.87], [2.78, 2.94, 38.57], [-2.68, 6.98, 38.18], [-1.18, 3.84, 38.12], [2.47, 9.49, 37.6], [-0.55, 1.75, 37.55], [-4.61, 7.21, 37.14], [0.92, 3.42, 36.86], [-2.79, 5.36, 36.65], [0.75, 11.23, 36.35], [-0.75, 4.81, 36.09], [-1.82, 2.76, 35.95], [-0.14, 1.07, 35.36], [1.91, 2.12, 35.22], [2.11, 9.85, 34.99], [-3.72, 6.29, 34.65], [0.47, 3.76, 34.49], [-1.91, 4.53, 34.18], [-1.12, 2.31, 33.77], [0.42, 11.53, 33.74], [0.97, 1.63, 33.16], [-2.1, 6.43, 33.1], [0.1, 5.74, 32.84], [-3.81, 5.13, 32.26], [1.9, 3.74, 32.38], [-0.76, 3.53, 32.03], [-5.37, 6.42, 31.36], [-3.27, 7.54, 31.39], [-1.53, 5.77, 31.05], [-2.73, 3.85, 30.9], [0.62, 2.19, 30.56], [1.03, 4.77, 30.54]], "largest_force_eV_per_A": 0.072}, "notes_on_the_results": {"warnings": ["The slab of RuAs₂ carries a field, by which its levels are put 0.32 eV lower at the interface than in its middle. The values are less sure for that.", "Alone, the slab of RuAs₂ has states deep in its gap, as a face that isn't fully reconstructed does. Its bare levels, the dipole and the work may therefore be far from a real surface's, and so may the line-up where the crystals hardly bond."]}, "run_times": ["structure search with the learned potential PET-MAD and D3 (204 atoms): 620 s on 16 vCPUs (AMD EPYC).", "r²SCAN+rVV10 potentials and edges of a bulk crystal in our DFT code (6 atoms): 9 s on 16 vCPUs (AMD EPYC).", "HSE06 band edges of a bulk crystal in our DFT code (6 atoms): 8 s on 16 vCPUs (AMD EPYC).", "r²SCAN+rVV10 relaxation of a slab in our DFT code, 7 runs (96 to 204 atoms): 105 to 2,495 s each on 16 vCPUs (AMD EPYC, Intel Xeon).", "r²SCAN+rVV10 single point of a slab in our DFT code, 3 runs (204 atoms): 385 to 711 s each on 60 vCPUs (AMD EPYC, Intel Xeon).", "r²SCAN+rVV10 single point of a slab in our DFT code, 4 runs (96 to 108 atoms): 157 to 317 s each on 16 vCPUs (Intel Xeon)."]}